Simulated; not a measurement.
{"material": "amorphous As₃₇Ge₂₀Se₂₉.₂Te₁₃.₈", "family": "chalcogenide glasses", "design": {"Ge": 20, "As": 37, "Sb": 0, "Si": 0, "Ga": 0, "chalcogens": {"Se": 68, "Te": 32}}, "nominal_atomic_percent": {"As": 37, "Ge": 20, "Se": 29.24, "Te": 13.76}, "method": "One small cell of this glass, which a learned potential quenched from the melt. r²SCAN-D3 in the DFT code relaxed the atoms without spin, in a cell whose volume the potential had set, and HSE06 was run on the result. A gap lies between a cell's highest filled and lowest empty levels at Γ. The gap without tail states leaves about four orbitals per hundred atoms out of each band. The formation energy is from the elements' crystals, with no correction. The quench is many orders of magnitude faster than any real melt's, and the glass has no hydrogen or pores, so a deposited film may be denser or lighter. This composition may crystallise or unmix when it is really melted. In tests r²SCAN-D3 lowered the potential's resting cells by 20 to 75 meV/atom, so the potential's structures are approximate.", "check_against_measurements": "None of these values has been checked against measurements.", "atoms_in_the_cell": {"As": 28, "Ge": 16, "Se": 23, "Te": 11}, "shows_crystalline_order": false, "formation_energy_ev_per_atom": -0.007, "r2scan_gap_ev": 0.417, "r2scan_gap_without_tail_states_ev": 1.366, "hse06_gap_ev": 0.665, "hse06_gap_without_tail_states_ev": 1.764, "relaxation": {"converged": true, "steps": 17, "energy_change_ev": -3.158, "largest_force_left_ev_per_angstrom": 0.044}, "structure_from_the_learned_potential": {"cubic_cell_side_angstrom": 13.263, "positions_angstrom": {"As": [[5.887, 11.697, 8.487], [3.776, 12.223, 7.285], [4.986, 2.757, 7.29], [6.921, 6.479, 6.026], [0.615, 3.734, 4.059], [7.402, 3.319, 7.456], [3.322, 6.183, 11.81], [8.946, 7.291, 4.771], [8.107, 1.109, 8.408], [7.546, 2.716, 5.088], [8.546, 2.913, 1.335], [13.078, 2.993, 6.318], [8.233, 7.566, 11.528], [11.931, 0.147, 9.121], [7.273, 12.772, 6.691], [12.81, 9.336, 1.453], [1.368, 7.027, 13.111], [0.505, 6.267, 4.155], [4.921, 5.82, 0.393], [6.313, 9.22, 8.334], [11.748, 11.382, 0.466], [10.471, 1.536, 7.678], [6.88, 3.729, 10.859], [11.74, 1.404, 1.966], [11.47, 7.003, 9.574], [1.046, 6.982, 6.491], [6.198, 4.721, 4.383], [10.343, 3.379, 9.37]], "Ge": [[4.71, 2.641, 11.54], [4.082, 12.777, 1.224], [5.501, 1.152, 0.084], [11.833, 9.211, 10.825], [3.553, 8.398, 6.087], [2.716, 12.772, 11.119], [12.474, 4.662, 9.674], [7.055, 5.577, 12.446], [2.632, 8.056, 1.7], [2.463, 3.85, 11.986], [10.222, 11.316, 2.395], [0.296, 12.683, 7.454], [8.338, 2.271, 12.204], [1.959, 0.936, 1.001], [11.968, 7.554, 7.185], [11.215, 9.896, 6.838]], "Se": [[6.202, 2.685, 1.784], [7.374, 0.118, 12.281], [1.63, 10.062, 2.482], [2.389, 3.292, 1.093], [2.789, 6.396, 3.409], [0.484, 0.37, 2.799], [8.687, 5.269, 0.915], [5.645, 8.093, 4.83], [0.826, 0.458, 12.172], [3.482, 10.762, 5.428], [4.142, 8.181, 8.405], [11.741, 3.615, 2.983], [3.973, 11.348, 12.559], [10.541, 2.048, 11.387], [1.475, 1.243, 6.477], [4.205, 4.396, 5.694], [5.612, 1.106, 5.509], [12.788, 11.285, 5.708], [11.296, 9.38, 3.347], [4.088, 1.04, 9.899], [10.627, 5.999, 5.93], [0.001, 4.249, 11.839], [10.354, 9.721, 12.633]], "Te": [[8.876, 6.688, 9.172], [10.63, 11.093, 9.164], [6.237, 9.118, 10.99], [1.247, 4.647, 7.908], [7.855, 10.573, 1.565], [10.122, 0.251, 3.734], [1.939, 11.214, 9.047], [6.072, 12.043, 2.998], [8.836, 9.742, 5.789], [1.084, 9.22, 11.658], [5.115, 8.336, 0.979]]}}, "structure_relaxed_by_dft": {"cubic_cell_side_angstrom": 13.263, "positions_angstrom": {"As": [[5.978, 11.757, 8.295], [4.084, 12.631, 6.874], [5.168, 2.631, 7.064], [6.807, 6.656, 6.044], [0.647, 3.787, 4.416], [7.477, 3.49, 7.31], [3.114, 5.933, 11.993], [8.916, 7.034, 4.802], [8.157, 1.344, 8.364], [8.071, 3.38, 4.957], [8.587, 3.089, 1.223], [13.141, 3.185, 6.685], [8.01, 7.721, 11.612], [11.474, 0.034, 9.281], [7.636, 12.777, 6.738], [12.769, 9.446, 1.28], [1.154, 6.86, 13.168], [0.372, 6.269, 4.389], [4.801, 5.638, 0.524], [6.294, 9.266, 8.071], [11.693, 11.429, 0.26], [10.518, 1.673, 7.698], [6.652, 3.771, 10.778], [11.913, 1.391, 2.232], [11.523, 7.135, 9.835], [0.924, 7.176, 6.721], [6.371, 4.935, 4.307], [10.423, 3.633, 9.288]], "Ge": [[4.695, 2.486, 11.701], [4.24, 12.641, 1.089], [5.711, 1.063, 0.162], [12.14, 9.535, 10.541], [3.529, 8.744, 5.635], [2.825, 12.71, 11.052], [12.638, 4.753, 9.899], [6.783, 5.666, 12.347], [2.46, 7.98, 1.684], [2.559, 3.612, 12.341], [10.102, 11.225, 2.158], [0.113, 12.705, 7.805], [8.234, 2.445, 12.118], [2.065, 0.667, 1.251], [11.821, 7.556, 7.401], [11.053, 9.913, 6.876]], "Se": [[6.422, 2.387, 2.004], [7.568, 0.16, 12.254], [1.607, 10.046, 2.418], [2.288, 3.042, 1.399], [2.563, 6.303, 3.422], [0.556, 0.112, 3.019], [8.482, 5.411, 0.781], [5.878, 8.503, 4.797], [1.001, 0.247, 12.381], [3.34, 11.29, 5.11], [4.014, 8.54, 8.047], [11.632, 3.284, 3.774], [3.956, 11.194, 12.479], [10.52, 2.65, 11.469], [1.336, 1.289, 6.795], [4.318, 4.02, 5.378], [5.788, 0.781, 5.543], [12.952, 11.111, 6.055], [11.275, 9.405, 3.194], [4.033, 1.107, 9.88], [10.451, 5.895, 6.299], [0.463, 3.025, 11.253], [10.547, 9.617, 12.424]], "Te": [[8.944, 6.906, 9.325], [9.832, 11.311, 8.764], [6.443, 9.564, 10.725], [1.368, 4.962, 8.085], [7.778, 10.329, 1.357], [10.031, 0.14, 3.564], [1.975, 11.279, 9.032], [5.623, 11.276, 2.904], [8.879, 9.632, 5.498], [1.284, 8.756, 11.374], [4.968, 8.151, 1.163]]}}, "run_times": ["a learned potential's quench at 0.5 K/ps in LAMMPS, 4 melts to a run, 4 runs (400 atoms): 7,648 to 9,398 s each on 4 vCPUs (AMD EPYC).", "a learned potential's quench of 6 small cells in LAMMPS (81 atoms): 241 s on 4 vCPUs (AMD EPYC).", "r²SCAN-D3 relaxation, 6 runs (78 to 81 atoms): 102 to 432 s each on 16 vCPUs (AMD EPYC, Intel Xeon).", "r²SCAN-D3 single point, 6 runs (78 to 81 atoms): 10 to 18 s each on 16 vCPUs (AMD EPYC, Intel Xeon).", "HSE06 single point, 6 runs (78 to 81 atoms): 29 to 73 s each on 16 vCPUs (AMD EPYC, Intel Xeon)."]}